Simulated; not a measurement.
{"formula": "LiSiTe2", "space_group": "P-1", "property": "orbital make-up of the electronic states", "method": {"name": "r²SCAN+rVV10, with Löwdin's projections of the states", "program": "our DFT code", "known_error": "In our tests on 61 crystals, our DFT code and VASP agreed within 0.05 eV on a centre and 1 point on a share nine times in ten, but another choice of orbitals often changes a share by 10 to 60% of itself, and typically moves a centre by 0.1 eV, or by 0.3 for an early metal's d and 0.7 for a metal's p."}, "notes": ["Our DFT code projects the states on free atoms' orbitals, made orthogonal by Löwdin's method, and our own script averages over energy, so counts and shares are approximate.", "A shell's centre is the mean energy of the middle 80% of its filled states, over all its element's atoms, and its marks are the means around their 10% and 90% points. Its count includes its share of the bonds, so a formally empty shell has one too.", "Energies are from the valence-band top, and states are counted down to −17 eV. A shell may have gaps between its marks, so its centre is a mean and needn't be a level. Weight in a distant band can pull a mark far out, and the centre too.", "The shares of the highest filled and the lowest empty state are means over any states that are degenerate with them. Those within 0.3 eV can differ, since a flatter band nearby can outweigh that state.", "The rest of the states lies in shells that aren't named, such as most elements' outer s, or in no orbital, as between the atoms. Most metals' empty p shells aren't projected on, so their neighbours' counts and shares take in part of that weight.", "These states are calculated without spin–orbit coupling, which would split Te 5p.", "The remaining notes are on the crystal's structure and ground state.", "The gap in r²SCAN+rVV10 is typically 20 to 30% too narrow, by our tests."], "values": {"filled_shells": {"Si 3p": {"electrons_per_atom": 2.6, "centre_eV": null, "lower_mark_eV": null, "upper_mark_eV": -2.0}, "Te 5s": {"electrons_per_atom": 1.8, "centre_eV": -10.77, "lower_mark_eV": -12.5, "upper_mark_eV": -5.9}, "Te 5p": {"electrons_per_atom": 4.5, "centre_eV": -2.29, "lower_mark_eV": -5.1, "upper_mark_eV": -0.6}}, "shares_within_0.3_eV_of_the_valence_band_top_percent": {"Te 5p": 94, "Si 3p": 2, "the rest": 3}, "shares_within_0.3_eV_of_the_conduction_band_bottom_percent": {"Te 5p": 39, "Si 3p": 26, "Te 5s": 6, "the rest": 29}, "shares_of_the_highest_filled_state_percent": {"Te 5p": 95, "Si 3p": 2, "the rest": 3}, "shares_of_the_lowest_empty_state_percent": {"Te 5p": 32, "Si 3p": 27, "Te 5s": 11, "the rest": 30}}, "structure": {"cell": {"a": 7.24, "b": 8.985, "c": 11.196, "alpha": 75.46, "beta": 77.34, "gamma": 71.1}, "sites": [["Li", "1a", 0, 0, 0], ["Li", "1f", 0.5, 0, 0.5], ["Li", "2i", 0.0092, 0.3485, 0.6866], ["Li", "2i", 0.4738, 0.3214, 0.1767], ["Si", "2i", 0.035, 0.0445, 0.2939], ["Si", "2i", 0.0441, 0.745, 0.601], ["Si", "2i", 0.0634, 0.6081, 0.9504], ["Te", "2i", 0.2392, 0.33, 0.4256], ["Te", "2i", 0.2415, 0.1534, 0.0946], ["Te", "2i", 0.2502, 0.0106, 0.7511], ["Te", "2i", 0.2612, 0.6638, 0.0775], ["Te", "2i", 0.2641, 0.5231, 0.745], ["Te", "2i", 0.2853, 0.8056, 0.4032]], "relaxed_in": "r²SCAN+rVV10", "starting_structure": "a guess, made by putting other elements into another crystal's structure, and relaxing or resizing it with learned potentials"}, "ground_state": {"method": "r²SCAN+rVV10", "program": "our DFT code", "energy_above_hull_meV_per_atom": 0, "magnetic_order": "none"}, "notes_on_the_results": {"notes": ["Part of Si 3p lies far down, among the s bands, which pull its lower mark down to −11.2 eV, and can pull its centre too, which comes out at −4.80 eV, so neither is given as a value."]}, "run_times": {"this_property": ["Our DFT code, r²SCAN+rVV10 single point with density of states (24 atoms, 36 k-points, 336-point k-mesh for the density of states): 3.3 min on 16 vCPUs (Intel Xeon)."]}}